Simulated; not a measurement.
{"material": "Pnma BaBr₂(001) on P-3m1 Ge₂Sb₂Te₅(0001)", "family": "junctions of semiconductors and insulators", "design": {"substrate": "Ge2Sb2Te5", "film": "BaBr2", "fit": 1}, "method": "One abrupt interface between two stoichiometric slabs in vacuum, at 0 K, with the film strained to the substrate. Indices are on the axes of each space group's standard setting. Each crystal was relaxed beforehand in r²SCAN+rVV10 in VASP. The learned potential PET-MAD ranked its faces and endings, and with D3 chose the arrangement, and but for magnetic metals and some other magnets set the film's thinning and inner displacements and each slab's far face, which DFT holds as they are. r²SCAN+rVV10 in our DFT code (PAW, 480 eV, dipole correction) relaxed up to 6 Å on each side of the interface, and the same atoms of each slab alone, for up to three pairs of endings. The values are those of the pair with the highest work of separation less the cost of its two cuts, which is the potential's less what the bare slabs gain in DFT. Band edges are those of the unstrained bulk crystals in HSE06, plus any spin–orbit shift from r²SCAN in VASP, lined up by the atoms' potentials in each slab's middle, and followed to the interface along any field there.", "check_against_measurements": {"summary": "The valence offsets were compared with published measurements on 103 pairs, whatever face was measured, and the conduction offsets on 40, many of them derived from measured gaps. They were 0.91 and 0.93 eV off (root mean square). Half of the valence offsets were within 0.38 eV, but 19 missed by over 1 eV, and the worst by 3.9 eV. Sorted afterwards, those with a face that is said to be made neutral by a partly filled plane, or with a warning of a field, did no better than predicting no change, and those with a gap of over 6 eV were about 1.2 eV off. The work and the dipole are unchecked. About a fifth of the library was added after this comparison: most of its magnets, ordered alloys and semimetals, every crystal of over 24 atoms, and those with Pr, Nd or a noble gas.", "properties": {"valence offset": {"bar": "missed, with a mean error in a change of 0.92 eV, against a bar of 0.35 and 1.76 for predicting no change", "least_change_taken_as_resolved": "0.95 eV"}, "conduction offset": {"bar": "missed, with a mean error in a change of 0.70 eV, against a bar of 0.35 and 1.42 for predicting no change", "least_change_taken_as_resolved": "0.95 eV"}}}, "warnings": ["Spin–orbit coupling may close or invert Ge₂Sb₂Te₅'s gap, which these edges don't allow for, so they may be out by a few tenths of an eV.", "Ge₂Sb₂Te₅ is a small ordered cell, which stands for a crystal whose mixed atoms are usually disordered. Its gap and band edges may differ from a random one's by a few tenths of an eV.", "Nothing tests how far the two crystals would react in time, or whether this interface could be grown. Other faces, endings or oxygen contents can give very different values."], "substrate": {"formula": "Ge2Sb2Te5", "space_group": "P-3m1", "lattice_lengths_A": [4.243, 4.243, 17.33], "face": "(0001)", "cells_in_the_ending": 1, "outer_planes_before_relaxing": "Te, Sb at 1.7 Å", "on_the_relaxed_bare_face": "each element's outermost atom lies at a depth of 0.0 Å for Te, 1.7 Å for Sb and 5.4 Å for Ge", "hse06_gap_eV": 0.33, "r2scan_rvv10_gap_without_spin_orbit_coupling_eV": 0.37, "spin_orbit_coupling_included": true, "bare_ionisation_energy_eV": 4.68, "bare_electron_affinity_eV": 4.35}, "film": {"formula": "BaBr2", "space_group": "Pnma", "lattice_lengths_A": [8.241, 4.939, 9.924], "face": "(001)", "cells_in_the_ending": 1, "outer_planes_before_relaxing": "Br, Ba at 0.5 Å, Br at 1.0 Å, Br at 2.4 Å", "on_the_relaxed_bare_face": "each element's outermost atom lies at a depth of 0.0 Å for Br and 0.7 Å for Ba", "note": "The lattice lengths are the unstrained crystal's, and the bare levels the strained film's.", "hse06_gap_eV": 5.19, "r2scan_rvv10_gap_without_spin_orbit_coupling_eV": 4.68, "spin_orbit_coupling_included": true, "bare_ionisation_energy_eV": 6.66, "bare_electron_affinity_eV": 1.47}, "fit": "3 cells of BaBr₂(001) on 8 of Ge₂Sb₂Te₅(0001), with [100] along [11-20], in 124.7 Å² and 216 atoms; the film is strained by +3.0% and −0.8% in the plane and −0.6% along its normal", "values": {"valence_offset_eV": -1.82, "conduction_offset_eV": 3.04, "work_of_separation_J_per_m2": 0.24, "shortest_distance_across_A": 3.46, "interface_dipole_eV": 0.17, "alignment": "straddling (type I), with the lower conduction edge in Ge₂Sb₂Te₅ and the higher valence edge in Ge₂Sb₂Te₅"}, "standard_errors": {}, "definitions": {"valence_offset_eV": "The film's valence edge less the substrate's.", "conduction_offset_eV": "The film's conduction edge less the substrate's.", "work_of_separation_J_per_m2": "The energy to part the interface into two relaxed slabs, with the film still strained.", "shortest_distance_across_A": "The shortest distance between an atom of the substrate and one of the film.", "interface_dipole_eV": "How far joining raises the film's levels against the substrate's, from where a common vacuum level puts them."}, "search": ["the learned potential PET-MAD, with D3's dispersion, relaxed 32 placings, and has a work of separation of 0.27 J/m² for this one", "Ge₂Sb₂Te₅ ends, before relaxing and in one cell of its face, in Te, Sb at 1.7 Å", "BaBr₂ ends, before relaxing and in one cell of its face, in Br, Ba at 0.5 Å, Br at 1.0 Å, Br at 2.4 Å"], "other_endings": [], "bonding": "shortest distance across 3.46 Å (Br–Te, the film's atom first); contacts within 1.17 times their covalent radii and 0.7 Å of both atoms' shortest: Ba–Te 2.4 per nm² at 3.77–3.96 Å", "structure": {"cell_A": [[8.487, 0.0, 0.0], [0.0, 14.699, 0.0], [0.0, 0.0, 67.2]], "symbols": "Te Sb Te Ge Te Ge Te Sb Te Te Sb Te Ge Te Ge Te Sb Te Te Sb Te Ge Te Ge Te Sb Te Te Sb Te Ge Te Ge Te Sb Te Te Sb Te Ge Te Ge Te Sb Te Te Sb Te Ge Te Ge Te Sb Te Te Sb Te Ge Te Ge Te Sb Te Te Sb Te Ge Te Ge Te Sb Te Te Sb Te Ge Te Ge Te Sb Te Te Sb Te Ge Te Ge Te Sb Te Te Sb Te Ge Te Ge Te Sb Te Te Sb Te Ge Te Ge Te Sb Te Te Sb Te Ge Te Ge Te Sb Te Te Sb Te Ge Te Ge Te Sb Te Te Sb Te Ge Te Ge Te Sb Te Te Sb Te Ge Te Ge Te Sb Te Br Ba Br Br Ba Br Br Ba Br Br Ba Br Br Ba Br Br Ba Br Br Ba Br Br Ba Br Br Ba Br Br Ba Br Br Ba Br Br Ba Br Br Ba Br Br Ba Br Br Ba Br Br Ba Br Br Ba Br Br Ba Br Br Ba Br Br Ba Br Br Ba Br Br Ba Br Br Ba Br Br Ba Br", "substrate_atoms": 144, "positions_from_the_learned_potential_A": [[2.12, 1.23, 7.35], [0.01, 0.0, 9.06], [0.0, 2.45, 11.07], [2.12, 1.22, 12.73], [0.0, 0.0, 14.45], [8.49, 2.45, 16.17], [2.12, 1.22, 17.83], [0.0, 0.0, 19.86], [8.49, 2.45, 21.56], [2.12, 1.22, 24.67], [0.0, 0.0, 26.38], [8.49, 2.45, 28.4], [2.12, 1.22, 30.06], [0.0, 0.0, 31.78], [8.49, 2.45, 33.5], [2.13, 1.21, 35.14], [8.48, 14.68, 37.14], [8.4, 2.44, 38.84], [6.37, 1.23, 7.35], [4.25, 0.0, 9.06], [4.25, 2.45, 11.07], [6.36, 1.22, 12.73], [4.24, 0.0, 14.45], [4.24, 2.45, 16.17], [6.36, 1.22, 17.83], [4.24, 0.0, 19.86], [4.24, 2.45, 21.56], [6.36, 1.22, 24.67], [4.24, 0.0, 26.38], [4.24, 2.45, 28.4], [6.36, 1.22, 30.06], [4.24, 0.0, 31.78], [4.24, 2.45, 33.5], [6.38, 1.25, 35.14], [4.22, 0.05, 37.19], [4.23, 2.47, 38.92], [4.25, 4.9, 7.35], [2.13, 3.68, 9.06], [2.12, 6.13, 11.07], [4.24, 4.9, 12.73], [2.12, 3.67, 14.45], [2.12, 6.12, 16.17], [4.24, 4.9, 17.83], [2.12, 3.67, 19.86], [2.12, 6.12, 21.56], [4.24, 4.9, 24.67], [2.12, 3.67, 26.38], [2.12, 6.12, 28.4], [4.24, 4.9, 30.06], [2.12, 3.67, 31.78], [2.12, 6.12, 33.5], [4.2, 4.9, 35.15], [2.16, 3.7, 37.17], [2.14, 6.07, 38.89], [2.12, 8.58, 7.35], [0.01, 7.35, 9.06], [0.0, 9.8, 11.07], [2.12, 8.57, 12.73], [8.49, 7.35, 14.45], [8.49, 9.8, 16.17], [2.12, 8.57, 17.83], [8.49, 7.35, 19.86], [8.49, 9.8, 21.56], [2.12, 8.57, 24.67], [8.49, 7.35, 26.38], [8.49, 9.8, 28.4], [2.12, 8.57, 30.06], [8.49, 7.35, 31.78], [8.49, 9.8, 33.5], [2.14, 8.57, 35.19], [0.0, 7.29, 37.21], [8.47, 9.8, 38.87], [0.0, 4.9, 7.35], [6.37, 3.68, 9.06], [6.37, 6.13, 11.07], [0.0, 4.9, 12.73], [6.36, 3.67, 14.45], [6.36, 6.12, 16.17], [0.0, 4.9, 17.83], [6.36, 3.67, 19.86], [6.36, 6.12, 21.56], [0.0, 4.9, 24.67], [6.36, 3.67, 26.38], [6.36, 6.12, 28.4], [0.0, 4.9, 30.06], [6.36, 3.67, 31.78], [6.36, 6.12, 33.5], [8.48, 4.91, 35.16], [6.34, 3.62, 37.17], [6.39, 6.11, 38.91], [6.37, 8.58, 7.35], [4.25, 7.35, 9.06], [4.25, 9.8, 11.07], [6.36, 8.57, 12.73], [4.24, 7.35, 14.45], [4.24, 9.8, 16.17], [6.36, 8.57, 17.83], [4.24, 7.35, 19.86], [4.24, 9.8, 21.56], [6.36, 8.57, 24.67], [4.24, 7.35, 26.38], [4.24, 9.8, 28.4], [6.36, 8.57, 30.06], [4.24, 7.35, 31.78], [4.24, 9.8, 33.5], [6.36, 8.58, 35.19], [4.21, 7.39, 37.17], [4.22, 9.81, 38.9], [4.25, 12.25, 7.35], [2.13, 11.03, 9.06], [2.12, 13.48, 11.07], [4.24, 12.25, 12.73], [2.12, 11.02, 14.45], [2.12, 13.47, 16.17], [4.24, 12.25, 17.83], [2.12, 11.02, 19.86], [2.12, 13.47, 21.56], [4.24, 12.25, 24.67], [2.12, 11.02, 26.38], [2.12, 13.47, 28.4], [4.24, 12.25, 30.06], [2.12, 11.02, 31.78], [2.12, 13.47, 33.5], [4.23, 12.25, 35.16], [2.16, 11.07, 37.16], [2.16, 13.55, 38.86], [0.0, 12.25, 7.35], [6.37, 11.03, 9.06], [6.37, 13.48, 11.07], [8.49, 12.25, 12.73], [6.36, 11.02, 14.45], [6.36, 13.47, 16.17], [8.49, 12.25, 17.83], [6.36, 11.02, 19.86], [6.36, 13.47, 21.56], [8.49, 12.25, 24.67], [6.36, 11.02, 26.38], [6.36, 13.47, 28.4], [8.49, 12.25, 30.06], [6.36, 11.02, 31.78], [6.36, 13.47, 33.5], [8.48, 12.25, 35.16], [6.36, 10.99, 37.19], [6.38, 13.49, 38.9], [5.39, 7.55, 59.85], [3.45, 5.1, 59.13], [0.14, 5.1, 59.11], [2.39, 7.55, 57.44], [7.63, 7.55, 57.16], [5.3, 5.1, 56.49], [1.07, 5.1, 54.92], [3.43, 7.55, 54.43], [6.75, 7.55, 53.94], [4.39, 5.08, 52.56], [7.71, 5.09, 52.08], [1.58, 7.54, 51.58], [5.82, 7.54, 49.99], [3.46, 5.09, 49.5], [0.14, 5.09, 49.01], [2.51, 7.56, 47.63], [7.67, 7.56, 47.15], [5.31, 5.11, 46.65], [1.03, 5.09, 45.09], [3.37, 7.48, 44.47], [6.61, 7.46, 44.12], [4.37, 5.07, 42.41], [7.72, 5.08, 42.32], [1.2, 7.62, 41.94], [5.39, 12.45, 59.85], [3.45, 10.0, 59.13], [0.14, 10.0, 59.11], [2.39, 12.45, 57.44], [7.63, 12.45, 57.16], [5.3, 10.0, 56.49], [1.07, 10.0, 54.92], [3.43, 12.45, 54.43], [6.75, 12.45, 53.94], [4.39, 9.98, 52.56], [7.71, 9.99, 52.08], [1.58, 12.44, 51.58], [5.82, 12.44, 49.99], [3.46, 9.99, 49.5], [0.14, 9.99, 49.01], [2.51, 12.46, 47.63], [7.67, 12.46, 47.15], [5.31, 10.01, 46.65], [0.97, 9.99, 45.16], [3.36, 12.47, 44.48], [6.6, 12.52, 44.12], [4.32, 9.99, 42.6], [7.59, 9.98, 42.5], [1.18, 12.35, 41.98], [5.39, 2.65, 59.85], [3.45, 0.2, 59.13], [0.14, 0.2, 59.11], [2.39, 2.65, 57.44], [7.63, 2.65, 57.16], [5.3, 0.2, 56.49], [1.07, 0.2, 54.92], [3.43, 2.65, 54.43], [6.75, 2.65, 53.94], [4.39, 0.18, 52.56], [7.71, 0.19, 52.08], [1.58, 2.64, 51.58], [5.82, 2.64, 49.99], [3.46, 0.2, 49.5], [0.14, 0.19, 49.01], [2.51, 2.66, 47.63], [7.67, 2.66, 47.15], [5.31, 0.21, 46.65], [1.02, 0.2, 45.09], [3.44, 2.62, 44.49], [6.67, 2.64, 44.09], [4.36, 0.19, 42.42], [7.7, 0.2, 42.32], [1.35, 2.64, 41.99]], "relaxed_positions_A": [[2.12, 1.23, 7.35], [0.01, 0.0, 9.06], [0.0, 2.45, 11.07], [2.12, 1.22, 12.73], [0.0, 0.0, 14.45], [8.49, 2.45, 16.17], [2.12, 1.22, 17.83], [0.0, 0.0, 19.86], [8.49, 2.45, 21.56], [2.12, 1.22, 24.67], [0.0, 0.0, 26.38], [8.49, 2.45, 28.4], [2.12, 1.22, 30.06], [0.0, 0.0, 31.78], [8.49, 2.45, 33.5], [2.13, 1.2, 35.16], [8.48, 14.69, 37.15], [8.41, 2.42, 38.85], [6.37, 1.23, 7.35], [4.25, 0.0, 9.06], [4.25, 2.45, 11.07], [6.36, 1.22, 12.73], [4.24, 0.0, 14.45], [4.24, 2.45, 16.17], [6.36, 1.22, 17.83], [4.24, 0.0, 19.86], [4.24, 2.45, 21.56], [6.36, 1.22, 24.67], [4.24, 0.0, 26.38], [4.24, 2.45, 28.4], [6.36, 1.22, 30.06], [4.24, 0.0, 31.78], [4.24, 2.45, 33.5], [6.38, 1.23, 35.15], [4.22, 0.06, 37.2], [4.22, 2.45, 38.93], [4.25, 4.9, 7.35], [2.13, 3.68, 9.06], [2.12, 6.13, 11.07], [4.24, 4.9, 12.73], [2.12, 3.67, 14.45], [2.12, 6.12, 16.17], [4.24, 4.9, 17.83], [2.12, 3.67, 19.86], [2.12, 6.12, 21.56], [4.24, 4.9, 24.67], [2.12, 3.67, 26.38], [2.12, 6.12, 28.4], [4.24, 4.9, 30.06], [2.12, 3.67, 31.78], [2.12, 6.12, 33.5], [4.21, 4.89, 35.16], [2.15, 3.72, 37.17], [2.14, 6.06, 38.91], [2.12, 8.58, 7.35], [0.01, 7.35, 9.06], [0.0, 9.8, 11.07], [2.12, 8.57, 12.73], [8.49, 7.35, 14.45], [8.49, 9.8, 16.17], [2.12, 8.57, 17.83], [8.49, 7.35, 19.86], [8.49, 9.8, 21.56], [2.12, 8.57, 24.67], [8.49, 7.35, 26.38], [8.49, 9.8, 28.4], [2.12, 8.57, 30.06], [8.49, 7.35, 31.78], [8.49, 9.8, 33.5], [2.14, 8.56, 35.2], [0.0, 7.3, 37.24], [8.47, 9.79, 38.88], [0.0, 4.9, 7.35], [6.37, 3.68, 9.06], [6.37, 6.13, 11.07], [0.0, 4.9, 12.73], [6.36, 3.67, 14.45], [6.36, 6.12, 16.17], [0.0, 4.9, 17.83], [6.36, 3.67, 19.86], [6.36, 6.12, 21.56], [0.0, 4.9, 24.67], [6.36, 3.67, 26.38], [6.36, 6.12, 28.4], [0.0, 4.9, 30.06], [6.36, 3.67, 31.78], [6.36, 6.12, 33.5], [8.47, 4.89, 35.18], [6.33, 3.64, 37.19], [6.38, 6.1, 38.93], [6.37, 8.58, 7.35], [4.25, 7.35, 9.06], [4.25, 9.8, 11.07], [6.36, 8.57, 12.73], [4.24, 7.35, 14.45], [4.24, 9.8, 16.17], [6.36, 8.57, 17.83], [4.24, 7.35, 19.86], [4.24, 9.8, 21.56], [6.36, 8.57, 24.67], [4.24, 7.35, 26.38], [4.24, 9.8, 28.4], [6.36, 8.57, 30.06], [4.24, 7.35, 31.78], [4.24, 9.8, 33.5], [6.37, 8.56, 35.2], [4.21, 7.4, 37.17], [4.22, 9.79, 38.9], [4.25, 12.25, 7.35], [2.13, 11.03, 9.06], [2.12, 13.48, 11.07], [4.24, 12.25, 12.73], [2.12, 11.02, 14.45], [2.12, 13.47, 16.17], [4.24, 12.25, 17.83], [2.12, 11.02, 19.86], [2.12, 13.47, 21.56], [4.24, 12.25, 24.67], [2.12, 11.02, 26.38], [2.12, 13.47, 28.4], [4.24, 12.25, 30.06], [2.12, 11.02, 31.78], [2.12, 13.47, 33.5], [4.24, 12.24, 35.18], [2.16, 11.09, 37.17], [2.17, 13.53, 38.88], [0.0, 12.25, 7.35], [6.37, 11.03, 9.06], [6.37, 13.48, 11.07], [8.49, 12.25, 12.73], [6.36, 11.02, 14.45], [6.36, 13.47, 16.17], [8.49, 12.25, 17.83], [6.36, 11.02, 19.86], [6.36, 13.47, 21.56], [8.49, 12.25, 24.67], [6.36, 11.02, 26.38], [6.36, 13.47, 28.4], [8.49, 12.25, 30.06], [6.36, 11.02, 31.78], [6.36, 13.47, 33.5], [8.48, 12.23, 35.17], [6.36, 10.99, 37.2], [6.38, 13.46, 38.92], [5.4, 7.54, 59.84], [3.46, 5.08, 59.12], [0.15, 5.09, 59.1], [2.4, 7.54, 57.43], [7.64, 7.54, 57.15], [5.31, 5.08, 56.48], [1.08, 5.09, 54.91], [3.44, 7.53, 54.42], [6.76, 7.54, 53.93], [4.4, 5.07, 52.56], [7.71, 5.07, 52.07], [1.59, 7.52, 51.58], [5.83, 7.53, 49.98], [3.47, 5.08, 49.49], [0.15, 5.08, 49.0], [2.51, 7.54, 47.63], [7.68, 7.54, 47.14], [5.32, 5.09, 46.65], [1.05, 5.09, 45.11], [3.38, 7.49, 44.48], [6.61, 7.46, 44.13], [4.37, 5.08, 42.4], [7.73, 5.08, 42.38], [1.2, 7.62, 41.94], [5.4, 12.44, 59.84], [3.46, 9.98, 59.12], [0.15, 9.99, 59.1], [2.4, 12.44, 57.43], [7.64, 12.44, 57.15], [5.31, 9.98, 56.48], [1.08, 9.99, 54.91], [3.44, 12.43, 54.42], [6.76, 12.44, 53.93], [4.4, 9.97, 52.56], [7.71, 9.97, 52.07], [1.59, 12.42, 51.58], [5.83, 12.43, 49.98], [3.47, 9.98, 49.49], [0.15, 9.98, 49.0], [2.51, 12.44, 47.63], [7.68, 12.44, 47.14], [5.32, 9.99, 46.65], [0.99, 9.98, 45.17], [3.38, 12.48, 44.49], [6.6, 12.52, 44.13], [4.31, 9.99, 42.59], [7.59, 9.98, 42.54], [1.17, 12.35, 41.97], [5.4, 2.64, 59.84], [3.46, 0.18, 59.12], [0.15, 0.19, 59.1], [2.4, 2.64, 57.43], [7.64, 2.64, 57.15], [5.31, 0.18, 56.48], [1.08, 0.19, 54.91], [3.44, 2.63, 54.42], [6.76, 2.64, 53.93], [4.4, 0.17, 52.56], [7.71, 0.17, 52.07], [1.59, 2.62, 51.58], [5.83, 2.63, 49.98], [3.47, 0.18, 49.49], [0.15, 0.18, 49.0], [2.51, 2.64, 47.63], [7.68, 2.64, 47.14], [5.32, 0.19, 46.65], [1.04, 0.2, 45.1], [3.46, 2.63, 44.49], [6.67, 2.64, 44.09], [4.36, 0.19, 42.4], [7.71, 0.2, 42.36], [1.36, 2.65, 41.99]], "largest_force_eV_per_A": 0.026}, "run_times": ["structure search with the learned potential PET-MAD and D3 (216 atoms): 266 s on 16 vCPUs (AMD EPYC).", "r²SCAN+rVV10 potentials and edges of a bulk crystal in our DFT code, 2 runs (9 to 12 atoms): 6 to 9 s each on 16 vCPUs (AMD EPYC).", "HSE06 band edges of a bulk crystal in our DFT code, 2 runs (9 to 12 atoms): 11 to 17 s each on 16 vCPUs (AMD EPYC, Intel Xeon).", "r²SCAN+rVV10 relaxation of a slab in our DFT code, 3 runs (72 to 216 atoms): 41 to 647 s each on 16 vCPUs (AMD EPYC).", "r²SCAN+rVV10 single point of a slab in our DFT code (216 atoms): 443 s on 60 vCPUs (Intel Xeon).", "r²SCAN+rVV10 single point of a slab in our DFT code, 2 runs (72 to 144 atoms): 36 to 502 s each on 16 vCPUs (AMD EPYC, Intel Xeon)."]}